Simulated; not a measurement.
{"formula": "SrAg2P4O12", "space_group": "P4/nbm", "property": "elastic stiffness", "method": {"name": "r²SCAN, from the stresses under strains of about 1% with the atoms relaxed, at 0 K", "program": "dft", "known_error": "In our tests of r²SCAN on semiconductors and insulators without moments, the bulk modulus was typically 6% from the measured one (167 crystals), and the shear modulus 4%, mostly too high (57)."}, "notes": ["The constants are the independent ones, in Voigt's notation, with x along a and y in the plane of a and b.", "The first three moduli are a polycrystal's, as Hill's means of Reuss's and Voigt's bounds, and they give the sound speeds and the Debye temperature. The hydrostatic bulk modulus is a single crystal's, in the limit of zero pressure. The minimum conductivity is Cahill's estimate of what vibrations alone would carry in the same solid fully disordered, at high temperature, and isn't the crystal's.", "An elastically stable crystal can still have unstable vibrations.", "The remaining notes are on the crystal's structure and ground state.", "r²SCAN puts Cu's and Ag's filled d levels too high, so such a compound's gap is typically 0.8 to 1.5 eV too narrow, and can close."], "structure": {"origin_choice": 2, "cell": {"a": 9.918, "c": 5.122}, "sites": [["Ag", "4e", 0, 0, 0], ["Sr", "2a", 0.25, 0.25, 0], ["P", "8l", 0.5374, 0.25, 0.5], ["O", "8m", 0.1397, 0.8603, 0.3799], ["O", "16n", 0.0378, 0.1929, 0.2744]], "relaxed_in": "r²SCAN", "starting_structure": "a guess, made by putting other elements into another crystal's structure, and relaxing or resizing it with learned potentials"}, "values": {"bulk_modulus_GPa": 76.7, "shear_modulus_GPa": 30.1, "young_modulus_GPa": 79.7, "poisson_ratio": 0.33, "elastically_stable": true, "elastic_constants_GPa": {"C11": 114, "C12": 60.6, "C13": 56.8, "C33": 113, "C44": 26.7, "C66": 43.9}, "density_g_per_cm3": 4.08, "hydrostatic_bulk_modulus_GPa": 76.7, "bulk_modulus_bounds_GPa": [76.7, 76.7], "shear_modulus_bounds_GPa": [29.5, 30.6], "universal_anisotropy_index": 0.19, "bulk_over_shear_modulus": 2.55, "young_moduli_along_x_y_z_GPa": [73.5, 73.5, 76.4], "linear_compressibilities_along_x_y_z_per_TPa": [4.24, 4.24, 4.57], "longitudinal_sound_speed_km_per_s": 5.35, "transverse_sound_speed_km_per_s": 2.71, "mean_sound_speed_km_per_s": 3.04, "debye_temperature_K": 383, "minimum_lattice_thermal_conductivity_W_per_m_K": 1.1}, "ground_state": {"method": "r²SCAN", "program": "dft", "energy_above_hull_meV_per_atom": 0, "magnetic_order": "none"}, "run_times": {"this_property": ["r²SCAN relaxation in a fixed cell for the elastic constants, 5 runs (38 atoms, 32 k-points): from 12 s (1 step) to 38 s (8 steps) on 16 vCPUs (AMD EPYC), summing to 2.5 min."]}}